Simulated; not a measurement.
{"material": "Fd-3m MgAl₂O₄(111) on Pmc2₁ AlGaN₂(100) [wurtzite (11-20)]", "family": "junctions of semiconductors and insulators", "design": {"substrate": "AlGaN2", "film": "MgAl2O4", "fit": 1}, "method": "One abrupt interface between two stoichiometric slabs in vacuum, at 0 K, with the film strained to the substrate. Indices are on the axes of each space group's standard setting. Each crystal was relaxed beforehand in r²SCAN+rVV10 in VASP. The learned potential PET-MAD ranked its faces and endings, and with D3 chose the arrangement, and but for magnetic metals and some other magnets set the film's thinning and inner displacements and each slab's far face, which DFT holds as they are. r²SCAN+rVV10 in our DFT code (PAW, 480 eV, dipole correction) relaxed up to 6 Å on each side of the interface, and the same atoms of each slab alone, for up to three pairs of endings. The values are those of the pair with the highest work of separation less the cost of its two cuts, which is the potential's less what the bare slabs gain in DFT. Band edges are those of the unstrained bulk crystals in HSE06, plus any spin–orbit shift from r²SCAN in VASP, lined up by the atoms' potentials in each slab's middle, and followed to the interface along any field there.", "check_against_measurements": {"summary": "The valence offsets were compared with published measurements on 103 pairs, whatever face was measured, and the conduction offsets on 40, many of them derived from measured gaps. They were 0.91 and 0.93 eV off (root mean square). Half of the valence offsets were within 0.38 eV, but 19 missed by over 1 eV, and the worst by 3.9 eV. Sorted afterwards, those with a face that is said to be made neutral by a partly filled plane, or with a warning of a field, did no better than predicting no change, and those with a gap of over 6 eV were about 1.2 eV off. The work and the dipole are unchecked. About a fifth of the library was added after this comparison: most of its magnets, ordered alloys and semimetals, every crystal of over 24 atoms, and those with Pr, Nd or a noble gas.", "properties": {"valence offset": {"bar": "missed, with a mean error in a change of 0.92 eV, against a bar of 0.35 and 1.76 for predicting no change", "least_change_taken_as_resolved": "0.95 eV"}, "conduction offset": {"bar": "missed, with a mean error in a change of 0.70 eV, against a bar of 0.35 and 1.42 for predicting no change", "least_change_taken_as_resolved": "0.95 eV"}}}, "known_limit": "Our DFT code often warns that a k-mesh, which is shifted off Γ, lacks the crystal's symmetry. For 107 bulk crystals with that warning, the HSE06 gaps were within 0.1 eV of VASP's. Its effect on the slabs is untested.", "warnings": ["Under this face, AlGaN₂'s ordered cell has planes with unlike shares of Ga and Al, where a random alloy's are alike. So its bare levels and the values belong to this ordering and ending, and needn't be the alloy's.", "AlGaN₂ is a small ordered cell, which stands for a crystal whose mixed atoms are usually disordered. Its gap and band edges may differ from a random one's by a few tenths of an eV.", "Nothing tests how far the two crystals would react in time, or whether this interface could be grown. Other faces, endings or oxygen contents can give very different values."], "caution": "Some of these results are doubtful; see the notes after them.", "substrate": {"formula": "AlGaN2", "space_group": "Pmc2_1", "lattice_lengths_A": [3.141, 5.435, 5.088], "face": "(100)", "cells_in_the_ending": 1, "outer_planes_before_relaxing": "Al₂N₂, Ga₂N₂ at 1.6 Å", "on_the_relaxed_bare_face": "each element's outermost atom lies at a depth of 0.0 Å for N, 0.2 Å for Al and 1.5 Å for Ga", "hse06_gap_eV": 4.39, "r2scan_rvv10_gap_without_spin_orbit_coupling_eV": 3.55, "spin_orbit_coupling_included": true, "bare_ionisation_energy_eV": 6.69, "bare_electron_affinity_eV": 2.3}, "film": {"formula": "MgAl2O4", "space_group": "Fd-3m", "lattice_lengths_A": [8.062, 8.062, 8.062], "face": "(111)", "cells_in_the_ending": 2, "outer_planes_before_relaxing": "Al, Mg₂ at 0.6 Å, O₈ at 1.3 Å, Al₆ at 2.3 Å", "on_the_relaxed_bare_face": "each element's outermost atom lies at a depth of 0.0 Å for O, 0.8 Å for Mg and 0.8 Å for Al", "note": "The lattice lengths are the unstrained crystal's, and the bare levels the strained film's.", "hse06_gap_eV": 7.27, "r2scan_rvv10_gap_without_spin_orbit_coupling_eV": 6.22, "spin_orbit_coupling_included": false, "bare_ionisation_energy_eV": 6.78, "bare_electron_affinity_eV": -0.49}, "fit": "2 cells of MgAl₂O₄(111) on 2 of AlGaN₂(100), with [1-10] along [010], in 55.3 Å² and 208 atoms; the film is strained by +3.1% and −4.7% in the plane and +0.4% along its normal", "values": {"valence_offset_eV": -0.98, "conduction_offset_eV": 1.9, "work_of_separation_J_per_m2": 2.33, "shortest_distance_across_A": 1.79, "interface_dipole_eV": -0.89, "alignment": "straddling (type I), with the lower conduction edge in AlGaN₂ and the higher valence edge in AlGaN₂"}, "standard_errors": {"valence_offset_eV": 0.09, "conduction_offset_eV": 0.09, "interface_dipole_eV": 0.09}, "definitions": {"valence_offset_eV": "The film's valence edge less the substrate's.", "conduction_offset_eV": "The film's conduction edge less the substrate's.", "work_of_separation_J_per_m2": "The energy to part the interface into two relaxed slabs, with the film still strained.", "shortest_distance_across_A": "The shortest distance between an atom of the substrate and one of the film.", "interface_dipole_eV": "How far joining raises the film's levels against the substrate's, from where a common vacuum level puts them.", "standard_errors": "Rough allowances for tied endings, a field in a slab, charge in r²SCAN's bands or a semimetal's gap on the k-mesh. They aren't statistical, and leave out the method's own error."}, "search": ["the learned potential PET-MAD, with D3's dispersion, relaxed 32 placings of 2 pairs of endings, and has a work of separation of 2.43 J/m² for this one", "AlGaN₂ ends, before relaxing and in one cell of its face, in Al₂N₂, Ga₂N₂ at 1.6 Å", "MgAl₂O₄(111) is made neutral by a partly filled outer plane, and ends, before relaxing and in 2 cells of its face, in Al, Mg₂ at 0.6 Å, O₈ at 1.3 Å, Al₆ at 2.3 Å", "AlGaN₂'s indices are on its ordered cell's axes, and its (100) is the (11-20) face of its parent wurtzite"], "other_endings": ["in the same DFT with AlGaN₂ ending in Ga₂N₂, Al₂N₂ at 1.6 Å, which ranks 0.35 J/m² behind: valence offset −0.76 eV, conduction offset +2.12 eV, dipole −0.95 eV and work of separation 1.98 J/m², with a bare ionisation energy of 6.97 eV for AlGaN₂ and Al–N nearest across (its joined cell's furthest atom, of O, moved 0.55 Å; less sure, for a field in a slab, next to no gap in the joined cell, states deep in a bare slab's gap and a rearranged bare slab)"], "bonding": "shortest distance across 1.79 Å (O–Al, the film's atom first); contacts within 1.17 times their covalent radii and 0.7 Å of both atoms' shortest: O–Al 3.6 per nm² at 1.79–1.80 Å, Al–N 1.8 per nm² at 1.85 Å, Mg–N 3.6 per nm² at 2.00–2.28 Å", "structure": {"cell_A": [[0.0, 5.435, 0.0], [-10.175, 0.0, 0.0], [0.0, 0.0, 50.4]], "symbols": "Ga Ga N N Al Al N N Ga Ga N N Al Al N N Ga Ga N N Al Al N N Ga Ga N N Al Al N N Ga Ga N N Al Al N N Ga Ga N N Al Al N N Ga Ga N N Al Al N N Ga Ga N N Al Al N N Ga Ga N N Al Al N N Ga Ga N N Al Al N N Ga Ga N N Al Al N N Ga Ga N N Al Al N N Al Mg Mg O O O O O O O O Al Al Al Al Al Al O O O O O O O O Mg Mg Al Al Mg Mg O O O O O O O O Al Al Al Al Al Al O O O O O O O O Mg Mg Al Al Mg Mg O O O O O O O O Al Al Al Al Al Al O O O O O O O O Mg Mg Al Al Mg Mg O O O O O O O O Al Al Al Al Al Al O O O O O O O O Mg Mg Al", "substrate_atoms": 96, "positions_from_the_learned_potential_A": [[-0.12, 4.7, 6.82], [-2.66, 0.74, 6.82], [-1.93, 4.48, 6.64], [-4.47, 0.95, 6.64], [-2.54, 3.6, 8.15], [-10.17, 1.84, 8.15], [-4.43, 3.59, 8.18], [-1.88, 1.85, 8.18], [-0.0, 4.53, 9.78], [-2.55, 0.91, 9.78], [-1.97, 4.48, 9.75], [-4.51, 0.95, 9.75], [-2.55, 3.62, 11.33], [-0.0, 1.82, 11.33], [-4.44, 3.58, 11.33], [-1.89, 1.85, 11.33], [-0.0, 4.52, 12.9], [-2.55, 0.92, 12.9], [-1.96, 4.49, 12.9], [-4.51, 0.94, 12.9], [-2.54, 3.62, 14.47], [-0.0, 1.82, 14.47], [-4.43, 3.58, 14.47], [-1.89, 1.85, 14.47], [-0.0, 4.52, 16.04], [-2.55, 0.92, 16.04], [-1.96, 4.49, 16.04], [-4.51, 0.94, 16.04], [-2.54, 3.62, 17.61], [-0.0, 1.82, 17.61], [-4.43, 3.58, 17.61], [-1.89, 1.85, 17.61], [-0.01, 4.51, 19.17], [-2.53, 0.91, 19.19], [-1.96, 4.48, 19.21], [-4.49, 0.94, 19.15], [-2.54, 3.61, 20.81], [-10.17, 1.81, 20.74], [-4.44, 3.6, 20.71], [-1.88, 1.84, 20.78], [-0.03, 4.49, 22.32], [-2.53, 0.88, 22.36], [-1.96, 4.45, 22.45], [-4.47, 0.98, 22.22], [-2.66, 3.57, 24.14], [-0.23, 1.96, 23.7], [-4.44, 3.72, 23.8], [-2.02, 1.77, 24.0], [-5.21, 4.7, 6.82], [-7.75, 0.74, 6.82], [-7.02, 4.48, 6.64], [-9.56, 0.95, 6.64], [-7.63, 3.6, 8.15], [-5.08, 1.84, 8.15], [-9.52, 3.59, 8.18], [-6.97, 1.85, 8.18], [-5.09, 4.53, 9.78], [-7.63, 0.91, 9.78], [-7.05, 4.48, 9.75], [-9.6, 0.95, 9.75], [-7.63, 3.62, 11.33], [-5.09, 1.82, 11.33], [-9.53, 3.58, 11.33], [-6.98, 1.85, 11.33], [-5.09, 4.52, 12.9], [-7.63, 0.92, 12.9], [-7.05, 4.49, 12.9], [-9.6, 0.94, 12.9], [-7.63, 3.62, 14.47], [-5.09, 1.82, 14.47], [-9.52, 3.58, 14.47], [-6.98, 1.85, 14.47], [-5.09, 4.52, 16.04], [-7.63, 0.92, 16.04], [-7.05, 4.49, 16.04], [-9.6, 0.94, 16.04], [-7.63, 3.62, 17.61], [-5.09, 1.82, 17.61], [-9.52, 3.58, 17.61], [-6.98, 1.85, 17.61], [-5.08, 4.53, 19.15], [-7.64, 0.91, 19.17], [-7.05, 4.5, 19.17], [-9.59, 0.93, 19.18], [-7.64, 3.63, 20.73], [-5.09, 1.84, 20.66], [-9.53, 3.58, 20.74], [-6.99, 1.85, 20.75], [-5.07, 4.6, 22.27], [-7.65, 0.9, 22.32], [-7.04, 4.5, 22.29], [-9.61, 0.92, 22.37], [-7.61, 3.59, 23.85], [-5.11, 2.15, 23.44], [-9.48, 3.49, 23.78], [-6.85, 1.85, 23.85], [-4.52, 3.37, 43.76], [-7.91, 3.37, 43.38], [-2.61, 0.66, 43.29], [-8.78, 4.77, 42.66], [-6.05, 3.38, 42.95], [-8.78, 1.97, 42.67], [-3.75, 2.09, 42.93], [-0.92, 0.65, 42.72], [-3.75, 4.66, 42.94], [-1.18, 3.37, 42.66], [-6.24, 0.66, 42.64], [-5.49, 4.79, 41.63], [-2.72, 3.37, 41.68], [-5.49, 1.96, 41.63], [-0.21, 2.01, 41.81], [-7.97, 0.66, 41.78], [-0.21, 4.73, 41.81], [-4.56, 3.38, 40.85], [-9.59, 0.65, 40.7], [-6.98, 1.92, 40.55], [-9.94, 3.37, 40.52], [-6.99, 4.83, 40.55], [-2.0, 4.62, 40.56], [-4.77, 0.66, 40.53], [-2.0, 2.13, 40.56], [-8.11, 3.37, 39.96], [-2.94, 0.66, 39.89], [-1.25, 3.37, 39.38], [-6.37, 0.66, 39.32], [-4.63, 3.37, 38.84], [-9.73, 0.66, 38.81], [-5.66, 4.85, 38.1], [-2.8, 3.37, 38.13], [-5.66, 1.9, 38.1], [-0.57, 2.13, 38.1], [-7.89, 0.66, 38.13], [-0.57, 4.62, 38.1], [-8.13, 3.37, 37.98], [-3.04, 0.66, 37.98], [-2.16, 4.73, 37.0], [-9.8, 3.37, 37.0], [-2.16, 2.02, 37.0], [-7.25, 2.02, 37.0], [-4.71, 0.66, 37.0], [-7.25, 4.73, 37.0], [-1.29, 3.37, 36.02], [-6.37, 0.66, 36.02], [-3.75, 1.9, 35.91], [-6.61, 3.38, 35.87], [-3.76, 4.85, 35.91], [-8.84, 4.61, 35.91], [-1.53, 0.66, 35.87], [-8.84, 2.13, 35.91], [-4.76, 3.37, 35.24], [-9.85, 0.66, 35.24], [-8.1, 3.37, 34.67], [-3.01, 0.66, 34.67], [-1.26, 3.37, 34.09], [-6.35, 0.66, 34.09], [-2.27, 4.85, 33.42], [-9.58, 3.37, 33.46], [-2.27, 1.9, 33.42], [-7.36, 2.13, 33.42], [-4.5, 0.66, 33.46], [-7.36, 4.62, 33.42], [-4.74, 3.37, 33.31], [-9.83, 0.66, 33.31], [-8.95, 4.73, 32.33], [-6.4, 3.37, 32.33], [-8.95, 2.02, 32.33], [-3.86, 2.02, 32.33], [-1.32, 0.66, 32.33], [-3.86, 4.73, 32.33], [-8.07, 3.37, 31.35], [-2.98, 0.66, 31.35], [-0.36, 1.9, 31.23], [-3.22, 3.38, 31.2], [-0.36, 4.85, 31.23], [-5.45, 4.61, 31.23], [-8.31, 0.66, 31.2], [-5.45, 2.13, 31.23], [-1.4, 3.37, 30.54], [-6.46, 0.65, 30.51], [-4.73, 3.35, 29.97], [-9.84, 0.69, 30.05], [-8.08, 3.4, 29.43], [-3.0, 0.67, 29.33], [-9.05, 4.9, 28.82], [-6.29, 3.38, 28.77], [-9.18, 1.96, 28.88], [-4.19, 2.06, 28.79], [-1.12, 0.59, 28.87], [-3.98, 4.59, 28.65], [-1.58, 3.41, 28.6], [-6.56, 0.52, 28.51], [-5.48, 4.68, 27.64], [-3.17, 3.26, 27.4], [-5.71, 2.0, 27.62], [-0.72, 1.95, 27.58], [-8.33, 0.85, 27.8], [-0.43, 4.62, 27.87], [-4.89, 3.28, 26.66], [-9.89, 0.55, 26.72], [-7.39, 1.83, 26.65], [-10.1, 3.31, 26.78], [-7.52, 4.72, 25.24], [-2.45, 4.26, 25.81], [-5.17, 0.58, 26.31], [-2.36, 1.74, 26.92], [-9.49, 4.49, 25.49], [-3.11, 0.64, 25.62], [-6.73, 0.83, 25.38]], "relaxed_positions_A": [[-0.12, 4.7, 6.82], [-2.66, 0.74, 6.82], [-1.93, 4.48, 6.64], [-4.47, 0.95, 6.64], [-2.54, 3.6, 8.15], [-10.17, 1.84, 8.15], [-4.43, 3.59, 8.18], [-1.88, 1.85, 8.18], [-0.0, 4.53, 9.78], [-2.55, 0.91, 9.78], [-1.97, 4.48, 9.75], [-4.51, 0.95, 9.75], [-2.55, 3.62, 11.33], [-0.0, 1.82, 11.33], [-4.44, 3.58, 11.33], [-1.89, 1.85, 11.33], [-0.0, 4.52, 12.9], [-2.55, 0.92, 12.9], [-1.96, 4.49, 12.9], [-4.51, 0.94, 12.9], [-2.54, 3.62, 14.47], [-0.0, 1.82, 14.47], [-4.43, 3.58, 14.47], [-1.89, 1.85, 14.47], [-0.0, 4.52, 16.04], [-2.55, 0.92, 16.04], [-1.96, 4.49, 16.04], [-4.51, 0.94, 16.04], [-2.54, 3.62, 17.61], [-0.0, 1.82, 17.61], [-4.43, 3.58, 17.61], [-1.89, 1.85, 17.61], [-0.01, 4.51, 19.18], [-2.53, 0.91, 19.19], [-1.97, 4.48, 19.21], [-4.49, 0.94, 19.15], [-2.54, 3.61, 20.82], [-10.17, 1.81, 20.75], [-4.44, 3.6, 20.71], [-1.88, 1.83, 20.78], [-0.02, 4.49, 22.33], [-2.53, 0.88, 22.37], [-1.96, 4.45, 22.44], [-4.47, 0.97, 22.23], [-2.64, 3.58, 24.16], [-0.22, 1.95, 23.73], [-4.43, 3.71, 23.79], [-2.02, 1.77, 24.0], [-5.21, 4.7, 6.82], [-7.75, 0.74, 6.82], [-7.02, 4.48, 6.64], [-9.56, 0.95, 6.64], [-7.63, 3.6, 8.15], [-5.08, 1.84, 8.15], [-9.52, 3.59, 8.18], [-6.97, 1.85, 8.18], [-5.09, 4.53, 9.78], [-7.63, 0.91, 9.78], [-7.05, 4.48, 9.75], [-9.6, 0.95, 9.75], [-7.63, 3.62, 11.33], [-5.09, 1.82, 11.33], [-9.53, 3.58, 11.33], [-6.98, 1.85, 11.33], [-5.09, 4.52, 12.9], [-7.63, 0.92, 12.9], [-7.05, 4.49, 12.9], [-9.6, 0.94, 12.9], [-7.63, 3.62, 14.47], [-5.09, 1.82, 14.47], [-9.52, 3.58, 14.47], [-6.98, 1.85, 14.47], [-5.09, 4.52, 16.04], [-7.63, 0.92, 16.04], [-7.05, 4.49, 16.04], [-9.6, 0.94, 16.04], [-7.63, 3.62, 17.61], [-5.09, 1.82, 17.61], [-9.52, 3.58, 17.61], [-6.98, 1.85, 17.61], [-5.09, 4.53, 19.16], [-7.64, 0.91, 19.17], [-7.05, 4.5, 19.17], [-9.59, 0.93, 19.18], [-7.64, 3.62, 20.74], [-5.09, 1.84, 20.67], [-9.53, 3.58, 20.74], [-6.99, 1.85, 20.75], [-5.08, 4.59, 22.28], [-7.65, 0.9, 22.33], [-7.04, 4.5, 22.29], [-9.61, 0.92, 22.37], [-7.6, 3.6, 23.86], [-5.1, 2.12, 23.49], [-9.48, 3.49, 23.79], [-6.85, 1.85, 23.86], [-4.53, 3.38, 43.79], [-7.92, 3.38, 43.42], [-2.61, 0.67, 43.33], [-8.79, 4.78, 42.7], [-6.05, 3.38, 42.98], [-8.79, 1.98, 42.7], [-3.76, 2.1, 42.97], [-0.92, 0.66, 42.76], [-3.76, 4.67, 42.98], [-1.18, 3.38, 42.69], [-6.24, 0.67, 42.67], [-5.49, 4.8, 41.67], [-2.72, 3.38, 41.71], [-5.49, 1.97, 41.67], [-0.22, 2.02, 41.85], [-7.98, 0.66, 41.81], [-0.22, 4.74, 41.84], [-4.56, 3.39, 40.89], [-9.59, 0.66, 40.74], [-6.99, 1.93, 40.58], [-9.94, 3.38, 40.55], [-6.99, 4.84, 40.58], [-2.0, 4.63, 40.6], [-4.77, 0.67, 40.56], [-2.01, 2.14, 40.6], [-8.11, 3.38, 40.0], [-2.94, 0.66, 39.92], [-1.25, 3.38, 39.41], [-6.38, 0.67, 39.36], [-4.63, 3.38, 38.88], [-9.74, 0.67, 38.85], [-5.67, 4.86, 38.14], [-2.8, 3.38, 38.17], [-5.66, 1.91, 38.13], [-0.58, 2.14, 38.14], [-7.89, 0.67, 38.17], [-0.58, 4.63, 38.13], [-8.13, 3.38, 38.02], [-3.05, 0.67, 38.02], [-2.17, 4.74, 37.04], [-9.8, 3.38, 37.04], [-2.17, 2.02, 37.04], [-7.25, 2.02, 37.04], [-4.71, 0.66, 37.04], [-7.26, 4.74, 37.04], [-1.29, 3.38, 36.06], [-6.38, 0.67, 36.06], [-3.76, 1.91, 35.94], [-6.62, 3.38, 35.91], [-3.76, 4.86, 35.94], [-8.85, 4.62, 35.94], [-1.53, 0.67, 35.91], [-8.85, 2.14, 35.94], [-4.77, 3.38, 35.28], [-9.86, 0.66, 35.28], [-8.1, 3.38, 34.7], [-3.02, 0.67, 34.7], [-1.26, 3.38, 34.13], [-6.35, 0.67, 34.13], [-2.28, 4.86, 33.46], [-9.59, 3.38, 33.49], [-2.27, 1.91, 33.46], [-7.36, 2.14, 33.46], [-4.5, 0.67, 33.49], [-7.36, 4.63, 33.46], [-4.74, 3.38, 33.34], [-9.83, 0.67, 33.34], [-8.95, 4.74, 32.36], [-6.41, 3.38, 32.36], [-8.95, 2.02, 32.36], [-3.86, 2.02, 32.36], [-1.32, 0.66, 32.36], [-3.86, 4.74, 32.36], [-8.07, 3.38, 31.38], [-2.99, 0.67, 31.38], [-0.37, 1.91, 31.27], [-3.23, 3.38, 31.23], [-0.37, 4.86, 31.27], [-5.45, 4.62, 31.27], [-8.31, 0.67, 31.23], [-5.46, 2.14, 31.27], [-1.41, 3.38, 30.59], [-6.46, 0.66, 30.56], [-4.73, 3.36, 30.01], [-9.84, 0.69, 30.09], [-8.09, 3.41, 29.47], [-3.0, 0.68, 29.38], [-9.04, 4.91, 28.85], [-6.29, 3.39, 28.8], [-9.18, 1.97, 28.91], [-4.18, 2.08, 28.8], [-1.12, 0.6, 28.89], [-3.98, 4.61, 28.68], [-1.58, 3.42, 28.63], [-6.55, 0.54, 28.53], [-5.47, 4.69, 27.67], [-3.17, 3.25, 27.46], [-5.71, 2.02, 27.65], [-0.71, 1.96, 27.62], [-8.33, 0.87, 27.82], [-0.42, 4.62, 27.9], [-4.88, 3.3, 26.68], [-9.88, 0.56, 26.73], [-7.39, 1.85, 26.67], [-10.09, 3.32, 26.81], [-7.53, 4.74, 25.23], [-2.44, 4.28, 25.8], [-5.17, 0.6, 26.32], [-2.35, 1.77, 26.92], [-9.49, 4.49, 25.52], [-3.09, 0.64, 25.66], [-6.74, 0.85, 25.41]], "largest_force_eV_per_A": 0.046}, "notes_on_the_results": {"warnings": ["The slab of MgAl₂O₄ carries a field, by which its levels are put 0.59 eV lower at the interface than in its middle. The values are less sure for that.", "Alone, the slab of MgAl₂O₄ has states deep in its gap, as a face that isn't fully reconstructed does. Its bare levels, the dipole and the work may therefore be far from a real surface's, and so may the line-up where the crystals hardly bond.", "The joined cell has next to no gap in r²SCAN, so the offsets depend on how the states there are filled.", "The joined cell has rearranged, moving an atom of Mg in MgAl₂O₄ by 1.8 Å, and another search could end elsewhere.", "Alone, the slab of MgAl₂O₄ has rearranged, moving an atom of O by 2.0 Å. Its bare levels are that slab's, and the work is measured against it."]}, "run_times": ["structure search with the learned potential PET-MAD and D3 (208 atoms): 471 s on 16 vCPUs (AMD EPYC).", "r²SCAN+rVV10 potentials and edges of a bulk crystal in our DFT code, 2 runs (8 to 14 atoms): 4 to 5 s each on 16 vCPUs (AMD EPYC).", "HSE06 band edges of a bulk crystal in our DFT code, 2 runs (8 to 14 atoms): 7 to 11 s each on 16 vCPUs (AMD EPYC, Intel Xeon).", "r²SCAN+rVV10 relaxation of a slab in our DFT code, 5 runs (96 to 208 atoms): 48 to 754 s each on 16 vCPUs (AMD EPYC, Intel Xeon).", "r²SCAN+rVV10 single point of a slab in our DFT code, 5 runs (96 to 208 atoms): 30 to 130 s each on 16 vCPUs (AMD EPYC, Intel Xeon)."]}